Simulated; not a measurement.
{"formula": "PdAgAu", "space_group": "C2", "property": "orbital make-up of the electronic states", "method": {"name": "r²SCAN, with Löwdin's projections of the states", "program": "our DFT code", "known_error": "In our tests on 61 crystals, our DFT code and VASP agreed within 0.05 eV on a centre and 1 point on a share nine times in ten, but another choice of orbitals often changes a share by 10 to 60% of itself, and typically moves a centre by 0.1 eV, or by 0.3 for an early metal's d and 0.7 for a metal's p."}, "notes": ["Our DFT code projects the states on free atoms' orbitals, made orthogonal by Löwdin's method, and our own script averages over energy, so counts and shares are approximate.", "A shell's centre is the mean energy of the middle 80% of its filled states, over all its element's atoms, and its marks are the means around their 10% and 90% points. Its count includes its share of the bonds, so a formally empty shell has one too.", "Energies are from the Fermi level, and states are counted down to −12 eV. A shell may have gaps between its marks, so its centre is a mean and needn't be a level. Weight in a distant band can pull a mark far out, and the centre too.", "Densities of states are of both spins, and are converged to about 5%, except beside narrow peaks and in dips. Those at the Fermi level are averaged over about 0.1 eV, so beside a steep edge they take in its tail.", "These states are calculated without spin–orbit coupling, which would split Au 5d."], "caution": "Some of these results are doubtful; see the notes after them.", "structure": {"cell": {"a": 4.947, "b": 8.574, "c": 4.95, "beta": 109.79}, "sites": [["Pd", "2a", 0, 0, 0], ["Pd", "2a", 0, 0.335, 0], ["Ag", "2b", 0, 0.1688, 0.5], ["Ag", "2b", 0, 0.5012, 0.5], ["Au", "2a", 0, 0.6681, 0], ["Au", "2b", 0, 0.8379, 0.5]], "relaxed_in": "r²SCAN", "starting_structure": "a guess, made by putting other elements into another crystal's structure, and relaxing or resizing it with learned potentials"}, "values": {"filled_shells": {"Pd 4d": {"electrons_per_atom": 9.5, "centre_eV": -2.15, "lower_mark_eV": -4.7, "upper_mark_eV": -0.8}, "Ag 4d": {"electrons_per_atom": 9.9, "centre_eV": -4.5, "lower_mark_eV": -6.0, "upper_mark_eV": -2.5}, "Au 5d": {"electrons_per_atom": 9.8, "centre_eV": -4.18, "lower_mark_eV": -5.9, "upper_mark_eV": -1.9}}, "states_at_the_fermi_level_per_eV_per_atom": 0.3, "mean_states_per_eV_per_atom_in_ranges_from_the_fermi_level": {"−1.5 to 0 eV": 0.97, "−0.3 to 0 eV": 0.31, "0 to 0.3 eV": 0.29, "0 to 1.5 eV": 0.28}, "shares_at_the_fermi_level_percent": {"Pd 4d": 42, "Au 5d": 9, "Ag 4d": 4, "the rest": 45}, "states_at_the_fermi_level_per_eV_per_atom_of_its_element": {"Pd 4d": 0.37, "Ag 4d": 0.038, "Au 5d": 0.083}}, "ground_state": {"method": "r²SCAN", "program": "our DFT code", "energy_above_hull_meV_per_atom": 0, "magnetic_order": "none"}, "notes_on_the_results": {"notes": ["Within 1.5 eV of the Fermi level the density of states, per eV and atom and averaged over about 0.1 eV, is highest (1.77) at −1.15 eV. Within 1.5 eV of the Fermi level it is lowest (0.25) at +1.35 eV.", "The rest of the states lies in shells that aren't named, such as most elements' outer s, or in no orbital, as between the atoms. At the Fermi level it is so large that the named shells are a poor description. Most metals' empty p shells aren't projected on, so their neighbours' counts and shares take in part of that weight."]}, "run_times": {"this_property": ["Our DFT code, r²SCAN single point with density of states (6 atoms, 648 k-points, 3,584-point k-mesh for the density of states): 59 s on 16 vCPUs (AMD EPYC)."]}}